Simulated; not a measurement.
{"series": "Pairs of Ti on a site of Hf with a defect on a site of Si in zircon-type HfSiO4, at the charge +1", "what_changes": "the partner", "about": "These values are gathered from the members' own records, and the series may have further members that aren't given here. A pair of members is compared in the methods that have both. The methods disagree on it if two put it in opposite orders, each by more than any stated margin, and it's otherwise too close to tell if one is within that margin. Signs are counted likewise. A percentage is null where the mean size is within the margin. Agreement between methods doesn't show that they're right.", "quantities": [{"quantity": "the relaxation volume with the Fermi level tied to the conduction band's edge, in Å³", "methods_and_checks": ["Plane-wave PAW DFT, from supercells' stresses, with each method on its own lattice. Against measurements, and as a share of their mean size, HSE06 missed the volumes of 12 dopants in Si, Ge, GaAs and diamond by 20% on average, the pressure shifts of 16 levels in Si, Ge, GaAs and InP by 19%, and the traceless dipoles of 6 defects in Si and diamond by 26%, with every clear sign right. Most of those levels' shifts are largely the band's own. No other host was checked, and so no oxide or nitride."], "members": [{"member": "Al on a site of Si", "HSE06": 2.7, "DD-r²SCAN": 2.9, "r²SCAN": 2.6, "HSEsol": 2.1}, {"member": "P on a site of Si", "HSE06": -4.8, "DD-r²SCAN": -4.8, "r²SCAN": -4.2}], "agreement": {"margin": 0.7, "all methods": {"on_each_member's_sign": {"agree": 2, "disagree": 0}, "on_each_pair's_order": {"agree": 1, "disagree": 0}}, "DD-r²SCAN against HSE06": {"on_each_member's_sign": {"agree": 2, "disagree": 0}, "on_each_pair's_order": {"agree": 1, "disagree": 0}, "mean_difference": 0.1, "mean_absolute_difference_as_percent_of_the_mean_size": 2.7, "mean_absolute_difference_in_changes_between_members_as_percent_of_their_mean_size": 2.7}, "r²SCAN against HSE06": {"on_each_member's_sign": {"agree": 2, "disagree": 0}, "on_each_pair's_order": {"agree": 1, "disagree": 0}, "mean_difference": 0.25, "mean_absolute_difference_as_percent_of_the_mean_size": 9.3, "mean_absolute_difference_in_changes_between_members_as_percent_of_their_mean_size": 9.3}}}]}